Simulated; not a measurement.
{"subject": "Diffusion of the Al interstitial along the coincidence interface of Al-terminated θ-CuAl2(001) with two sheets of graphene", "series": ["Interstitials diffusing along the coincidence interface of Al-terminated θ-CuAl2(001) with two sheets of graphene, in which the moving element changes", "Diffusion of the Al interstitial along interfaces of CuAl2 (θ phase), in which the liner or cap changes"], "method": "Plane-wave PAW r²SCAN+rVV10, at a cutoff of 450 eV, with no spin–orbit coupling, zero-point energy, tunnelling or entropy. The periodic cell has 170 sites and one defect, 8.5 Å from its images. Its size is fixed, as are the atoms at its second interface, 13.3 Å away through the CuAl2 and 6.4 Å on the other side. The sheets were kept from sliding as a whole. The perfect crystal's cell has 96 sites, and meshes that are about as dense. A learned potential proposed the defect's forms and the hops between them, some of several atoms at once, from 4.5 Å into the CuAl2, where heights are negative, to 1.0 Å beyond the interface. An optimiser of ours then relaxed on r²SCAN+rVV10's forces the forms that might be lowest, and the forms and saddles of the lowest routes, aiming at 0.03 eV/Å, on 5 k-points and with a Gaussian smearing of 0.25 eV. Those runs had no spin. Hops in which atoms pass from site to site in a ring round the cell, or that take an antisite about half its width from the rest of the defect, were left out. Each relaxed hop was traced from end to end, in steps that move no atom by more than about 1 Å, so a short one may have no points but its ends and its top. No frequencies were calculated. Each energy is a single point on 27 k-points, with a search for lower electronic states, extrapolated from a smearing of 0.15 eV. There the program solves a few k-points and interpolates to the rest, and the search's trials take a coarser mesh. The other methods are such single points on r²SCAN+rVV10's deciding structures, on 27 k-points, scaled to their own volume of CuAl2: rev-vdW-DF2 (390 eV, lengths × 1.0121) and RPBE+D4 (390 eV, lengths × 0.9952). Lengths, charges and moments are r²SCAN+rVV10's. A route is a chain of hops that carries the defect on without end, at least partly along the named direction, and its migration barrier is its highest point over that defect's lowest form. Forms with Al on the other element's site, beside an extra atom of that, were sought too, and a barrier counts from one if it's lowest. Hops to them weren't sought systematically, though any that turned up count, and that atom wasn't followed away. The clean interface has the crystal's composition, and a strongly bound defect may mean that a real one doesn't. Each migration barrier counts from the lowest state in its own cell, so where the interface binds the mover it can have a higher one than the crystal and still carry more.", "known_errors": "In random cases without a gap, a second search, twice as hard and on another potential, changed the easiest direction's value by 0.03 eV on average (2% of the mean value), and by over 0.1 eV in 4 of 32, and the other direction's by 0.02 eV on average (1% of the mean value), and by over 0.1 eV in 3 of 32. In tests, mostly of metals' grain boundaries, a new search in a cell of about twice the area changed the easiest direction's value by 0.15 eV on average (8% of the mean value), and by over 0.1 eV in 7 of 12, and the other direction's by 0.13 eV on average (6% of the mean value), and by over 0.1 eV in 3 of 11. One ordered boundary or interface at 0 K isn't a real one, which is more disordered and has many routes.", "lab_check": "This sort missed its lab check, of activation energies along wires' interfaces. Differences between liners or caps were off by 0.39 eV, or 128% of their measured size. Real liners and caps are often amorphous, and ours are crystals.", "clean_interface": {"method": "r²SCAN+rVV10", "surface_cells_of_wire_and_partner": [3, 20], "angle_between_their_shortest_lattice_vectors_deg": 15.0, "wire_strain_percent": 0, "partner_principal_strains_percent": [3.5, -0.4], "wire_thickness_A": 13.3, "partner_thickness_A": 6.5, "wire_atoms_in_a_full_layer": 18, "wire_atoms_added_at_the_interface": 0, "wires_outer_layers": [{"atoms": 12, "spacing_from_the_partners_first_layer_A": 3.49}, {"atoms": 6, "spacing_from_the_partners_first_layer_A": 4.45}], "pairs_across_the_interface": {"Al-C": {"shortest_A": 3.5}, "Cu-C": {"shortest_A": 4.48}}, "work_of_separation_J_m2": 0.35, "work_of_parting_one_layer_within_the_wire_J_m2": 2.4, "found_by": "learned potentials' searches over translations and the number of the wire's formula units, with the lowest forms relaxed in r²SCAN+rVV10. The orientation and termination were chosen, and the interface was kept sharp."}, "doubts": ["Some of these results are doubtful; see the notes after them."], "in_the_perfect_crystal": [{"defect": "the Al interstitial", "searched": {"PET-MAD": {"starts": 92, "forms": 2, "paths": 288}, "r²SCAN+rVV10": {"forms": 4, "paths": 1, "further_tops_looked_at": 4}}, "forms": [{"form": "A", "antisites": ["Al on Cu"], "atoms_between_sites": ["Cu"], "Al_atom_farthest_off_a_site": {"neighbours_A": {"Cu": [2.37, 2.38, 2.44], "Al": [2.64, 2.67, 2.69, 2.7, 2.7, 2.7, 2.73, 2.85]}, "next_atom_beyond_those_A": 4.09, "Voronoi_volume_A3": 13.2, "from_the_nearest_Al_site_A": 2.45}, "host_atoms_well_off_their_sites": 2, "over_the_lowest_form_eV": {"r²SCAN+rVV10": 0.0}}, {"form": "B", "antisites": ["Al on Cu"], "atoms_between_sites": ["Cu"], "Al_atom_farthest_off_a_site": {"neighbours_A": {"Cu": [2.36, 2.4], "Al": [2.58, 2.63, 2.65, 2.65, 2.66, 2.67, 2.68, 2.69]}, "next_atom_beyond_those_A": 3.64, "Voronoi_volume_A3": 13.3, "from_the_nearest_Al_site_A": 2.53}, "host_atoms_well_off_their_sites": 2, "over_the_lowest_form_eV": {"r²SCAN+rVV10": 0.32}}, {"form": "C", "antisites": ["Al on Cu"], "atoms_between_sites": ["Cu"], "Al_atom_farthest_off_a_site": {"neighbours_A": {"Cu": [2.37, 2.37], "Al": [2.63, 2.64, 2.66, 2.66, 2.66, 2.66, 2.67, 2.68]}, "next_atom_beyond_those_A": 4.15, "Voronoi_volume_A3": 13.2, "from_the_nearest_Al_site_A": 2.53}, "host_atoms_well_off_their_sites": 2, "over_the_lowest_form_eV": {"r²SCAN+rVV10": 0.35}}, {"form": "D", "atoms_between_sites": ["Al", "Al", "Al"], "Al_atom_farthest_off_a_site": {"neighbours_A": {"Al": [2.42, 2.42, 2.47, 2.64, 2.64], "Cu": [2.63, 2.63, 2.63, 2.63]}, "next_atom_beyond_those_A": 3.3, "Voronoi_volume_A3": 14.2, "from_the_nearest_Al_site_A": 1.66}, "host_atoms_well_off_their_sites": 1, "over_the_lowest_form_eV": {"r²SCAN+rVV10": 0.71}}], "main_hops": [{"hop": 1, "between_forms": ["D", "D"], "atoms_that_move_A": [["Al", 1.25], ["Al", 1.13]], "Al_at_the_top": {"neighbours_A": {"Al": [2.43, 2.45, 2.66, 2.7, 2.71], "Cu": [2.67, 2.67]}, "next_atom_beyond_those_A": 3.0, "Voronoi_volume_A3": 15.5}, "top_over_its_two_ends_eV": {"r²SCAN+rVV10": [0.21, 0.21]}, "top_over_the_lowest_form_eV": {"r²SCAN+rVV10": 0.92}}], "lowest_route_in_any_direction": {"hops_in_a_repeat": 2, "repeat_A": 5.99, "highest_hop": 1, "migration_barrier_eV": {"r²SCAN+rVV10": 0.92, "rev-vdW-DF2": 0.77, "RPBE+D4": 0.89}}}], "at_the_interface": [{"defect": "the Al interstitial", "searched": {"PET-MAD": {"starts": 345, "forms": 66, "paths": 851}, "r²SCAN+rVV10": {"forms": 10, "paths": 6, "further_tops_looked_at": 36}}, "forms": [{"form": "A", "atoms_between_sites": ["Al", "Al", "Al", "Al", "Al"], "Al_atom_farthest_off_a_site": {"height_A": -1.32, "neighbours_A": {"Cu": [2.52, 2.52], "Al": [2.58, 2.58, 2.63, 2.75]}, "next_atom_beyond_those_A": 3.21, "Voronoi_volume_A3": 18.6, "from_the_nearest_Al_site_A": 1.58}, "host_atoms_well_off_their_sites": 5, "over_the_lowest_form_eV": {"r²SCAN+rVV10": 0.0}}, {"form": "B", "atoms_between_sites": ["Al", "Al", "Al", "Al", "Al"], "Al_atom_farthest_off_a_site": {"height_A": -1.33, "neighbours_A": {"Cu": [2.51, 2.51], "Al": [2.61, 2.61, 2.63, 2.75]}, "next_atom_beyond_those_A": 3.19, "Voronoi_volume_A3": 19.0, "from_the_nearest_Al_site_A": 1.44}, "host_atoms_well_off_their_sites": 4, "over_the_lowest_form_eV": {"r²SCAN+rVV10": 0.03}}, {"form": "C", "atoms_between_sites": ["Al"], "Al_atom_farthest_off_a_site": {"height_A": -0.46, "neighbours_A": {"C": [2.39, 2.48, 2.95, 2.95, 3.08, 3.08], "Cu": [2.45], "Al": [2.63, 2.63, 2.64, 2.66]}, "next_atom_beyond_those_A": 3.49, "Voronoi_volume_A3": 16.6, "from_the_nearest_Al_site_A": 2.61}, "host_atoms_well_off_their_sites": 1, "over_the_lowest_form_eV": {"r²SCAN+rVV10": 0.03}}, {"form": "D", "atoms_between_sites": ["Al", "Al", "Al"], "Al_atom_farthest_off_a_site": {"height_A": -0.91, "neighbours_A": {"Al": [2.46, 2.52, 2.52, 3.03], "Cu": [2.66, 2.66], "C": [2.74, 2.81]}, "next_atom_beyond_those_A": 3.24, "Voronoi_volume_A3": 18.1, "from_the_nearest_Al_site_A": 1.45}, "host_atoms_well_off_their_sites": 3, "over_the_lowest_form_eV": {"r²SCAN+rVV10": 0.1}}, {"form": "E", "atoms_between_sites": ["Al", "Al", "Al"], "Al_atom_farthest_off_a_site": {"height_A": -0.93, "neighbours_A": {"Al": [2.46, 2.52, 2.52, 3.02], "Cu": [2.65, 2.66], "C": [2.76, 2.83]}, "next_atom_beyond_those_A": 3.24, "Voronoi_volume_A3": 18.1, "from_the_nearest_Al_site_A": 1.43}, "host_atoms_well_off_their_sites": 3, "over_the_lowest_form_eV": {"r²SCAN+rVV10": 0.1}}, {"form": "F", "atoms_between_sites": ["Al"], "Al_atom_farthest_off_a_site": {"height_A": -0.48, "neighbours_A": {"Cu": [2.45], "C": [2.51, 2.66, 2.73, 2.96, 3.08], "Al": [2.6, 2.61, 2.66, 2.67]}, "next_atom_beyond_those_A": 3.19, "Voronoi_volume_A3": 16.9, "from_the_nearest_Al_site_A": 2.48}, "host_atoms_well_off_their_sites": 1, "over_the_lowest_form_eV": {"r²SCAN+rVV10": 0.12}}, {"form": "G", "atoms_between_sites": ["Al", "Al", "Al"], "Al_atom_farthest_off_a_site": {"height_A": -0.9, "neighbours_A": {"Al": [2.44, 2.5, 2.5, 3.01], "Cu": [2.67, 2.69], "C": [2.88, 2.96, 3.05]}, "next_atom_beyond_those_A": 3.19, "Voronoi_volume_A3": 18.0, "from_the_nearest_Al_site_A": 1.61}, "host_atoms_well_off_their_sites": 2, "over_the_lowest_form_eV": {"r²SCAN+rVV10": 0.19}}, {"form": "H", "atoms_between_sites": ["Al", "Al", "Al"], "Al_atom_farthest_off_a_site": {"height_A": -1.11, "neighbours_A": {"Al": [2.47, 2.5, 2.51, 2.88], "Cu": [2.6, 2.64]}, "next_atom_beyond_those_A": 3.17, "Voronoi_volume_A3": 18.4, "from_the_nearest_Al_site_A": 1.49}, "host_atoms_well_off_their_sites": 3, "over_the_lowest_form_eV": {"r²SCAN+rVV10": 0.28}}], "main_hops": [{"hop": 1, "between_forms": ["D", "A"], "atoms_that_move_A": [["Al", 1.55], ["Al", 1.2], ["Al", 1.04]], "Al_at_the_top": {"height_A": -1.9, "neighbours_A": {"Al": [2.46, 2.51, 2.62, 2.63, 2.99, 2.99], "Cu": [2.81, 2.83]}, "next_atom_beyond_those_A": 3.24, "Voronoi_volume_A3": 18.0}, "top": "Its higher end, as no barrier was found between the two.", "top_over_its_two_ends_eV": {"r²SCAN+rVV10": [0.0, 0.1]}, "top_over_the_lowest_form_eV": {"r²SCAN+rVV10": 0.1}}, {"hop": 2, "between_forms": ["E", "D"], "atoms_that_move_A": [["Al", 0.44]], "Al_at_the_top": {"height_A": -1.27, "neighbours_A": {"Al": [2.51, 2.57, 2.57, 2.82], "Cu": [2.54, 2.54]}, "next_atom_beyond_those_A": 3.11, "Voronoi_volume_A3": 19.0}, "top": "Its higher end, as no barrier was found between the two.", "top_over_its_two_ends_eV": {"r²SCAN+rVV10": [0.0, 0.0]}, "top_over_the_lowest_form_eV": {"r²SCAN+rVV10": 0.1}}, {"hop": 3, "between_forms": ["E", "A"], "atoms_that_move_A": [["Al", 1.92], ["Al", 1.63], ["Al", 1.5]], "Al_at_the_top": {"height_A": -1.9, "neighbours_A": {"Al": [2.46, 2.51, 2.62, 2.63, 2.98, 2.99], "Cu": [2.82, 2.85]}, "next_atom_beyond_those_A": 3.21, "Voronoi_volume_A3": 18.0}, "top": "Its higher end, as no barrier was found between the two.", "top_over_its_two_ends_eV": {"r²SCAN+rVV10": [0.0, 0.1]}, "top_over_the_lowest_form_eV": {"r²SCAN+rVV10": 0.1}}], "lowest_route_along_[010]": {"hops_in_a_repeat": 3, "repeat_A": {"[010]": 5.99, "[-100]": 5.99}, "highest_hop": 3, "migration_barrier_eV": {"r²SCAN+rVV10": 0.1, "rev-vdW-DF2": 0.17, "RPBE+D4": 0.11}}, "lowest_route_along_[-100]": {"hops_in_a_repeat": 3, "repeat_A": {"[010]": 5.99, "[-100]": 5.99}, "highest_hop": 3, "migration_barrier_eV": {"r²SCAN+rVV10": 0.1, "rev-vdW-DF2": 0.17, "RPBE+D4": 0.11}}}], "result": {"in the perfect crystal": {"migration_barrier_eV": {"r²SCAN+rVV10": 0.92, "rev-vdW-DF2": 0.77, "RPBE+D4": 0.89}}, "along [010]": {"migration_barrier_eV": {"r²SCAN+rVV10": 0.1, "rev-vdW-DF2": 0.17, "RPBE+D4": 0.11}}, "along [-100]": {"migration_barrier_eV": {"r²SCAN+rVV10": 0.1, "rev-vdW-DF2": 0.17, "RPBE+D4": 0.11}}, "segregation_energy_eV_negative_if_bound": {"r²SCAN+rVV10": -0.51, "rev-vdW-DF2": -0.41, "RPBE+D4": -0.73}, "easiest_top_over_the_lowest_state_in_the_perfect_crystal_eV": {"r²SCAN+rVV10": -0.41, "rev-vdW-DF2": -0.24, "RPBE+D4": -0.61}, "easiest_direction_less_the_perfect_crystal_eV": {"r²SCAN+rVV10": -0.82, "rev-vdW-DF2": -0.59, "RPBE+D4": -0.78}, "agreement": "The methods agree on the sign. In r²SCAN+rVV10, rev-vdW-DF2 and RPBE+D4 the migration barrier is lower along the interface. They span 0.23 eV, or 28% of the largest.", "with_the_segregation_energy_counted": {"about": "That difference plus the segregation energy is the change in the activation energy of the flux that this defect carries, while it's dilute and in equilibrium with the perfect crystal. A strongly bound one soon fills its sites, and then gains less. Another defect may carry more.", "easiest_direction_less_the_perfect_crystal_eV": {"r²SCAN+rVV10": -1.33, "rev-vdW-DF2": -1.01, "RPBE+D4": -1.51}, "agreement": "The methods agree on the sign. In r²SCAN+rVV10, rev-vdW-DF2 and RPBE+D4 that flux has a lower activation energy along the interface. They span 0.50 eV, or 33% of the largest."}, "log10_rates": {"about": "The common logarithm of (kT/h) exp(−E/kT), per second, with that migration barrier as E. The prefactor is assumed, and entropies and correlation are left out, so it may be off by a few powers of ten. It's for a defect that is already there.", "at_100_C": {"easiest direction": {"r²SCAN+rVV10": 11.5, "rev-vdW-DF2": 10.6, "RPBE+D4": 11.4, "spread": 0.9}, "perfect crystal": {"r²SCAN+rVV10": 0.5, "rev-vdW-DF2": 2.5, "RPBE+D4": 0.9, "spread": 2.0}}, "at_400_C": {"easiest direction": {"r²SCAN+rVV10": 12.4, "rev-vdW-DF2": 11.9, "RPBE+D4": 12.3, "spread": 0.5}, "perfect crystal": {"r²SCAN+rVV10": 6.3, "rev-vdW-DF2": 7.4, "RPBE+D4": 6.5, "spread": 1.1}}}}, "structures": {"of": "the Al interstitial, at the interface, relaxed in r²SCAN+rVV10", "cell_A": [[5.9905, 5.9905, 0.0], [-11.981, 5.9905, 0.0], [-0.4196, -0.4196, 19.7198]], "interface_at_z_A": 9.86, "symbols": "Cu Cu Cu Cu Cu Cu C C C C C C C C C C C C C C C C C C C C C C C C C C C C C C C C C C C C C C C C Al Al Al Al Al Al Al Al Al Al Al Al Cu Cu Cu Cu Cu Cu Cu Cu Cu Cu Cu Cu Cu Cu Cu Cu Cu Cu Cu Cu Cu Cu Cu Cu C C C C C C C C C C C C C C C C C C C C C C C C C C C C C C C C C C C C C C C C Al Al Al Al Al Al Al Al Al Al Al Al Al Al Al Al Al Al Al Al Al Al Al Al Al Al Al Al Al Al Al Al Al Al Al Al Al Al Al Al Al Al Al Al Al Al Al Al Al", "lowest_form_A": [[-6.97, 6.8, 17.23], [-3.97, 9.79, 17.23], [-1.1, 0.68, 17.24], [1.9, 3.67, 17.24], [-0.97, 6.79, 17.23], [-3.96, 3.79, 17.23], [-3.65, 8.9, 14.98], [-4.06, 10.3, 15.0], [-5.46, 10.7, 14.94], [-11.84, 6.1, 14.95], [2.34, 5.91, 14.92], [1.93, 7.3, 14.92], [0.55, 7.71, 14.94], [-5.86, 3.11, 14.93], [-7.25, 3.51, 14.92], [-7.66, 4.9, 14.93], [-9.04, 5.32, 14.94], [-9.45, 6.7, 14.92], [-10.84, 7.1, 14.92], [0.73, 2.5, 14.94], [-1.26, 0.52, 15.0], [-1.66, 1.92, 14.94], [-3.06, 2.31, 14.94], [-3.46, 3.71, 14.98], [-4.86, 4.11, 14.96], [-5.25, 5.51, 14.93], [-6.65, 5.9, 14.96], [-7.05, 7.3, 14.98], [-8.45, 7.71, 14.94], [-8.84, 9.1, 14.94], [-0.66, 2.91, 14.92], [-1.06, 4.31, 14.92], [-2.45, 4.72, 14.94], [-2.86, 6.1, 14.93], [-4.25, 6.51, 14.92], [-4.66, 7.9, 14.93], [-6.04, 8.31, 14.94], [-6.45, 9.7, 14.92], [-7.85, 10.1, 14.92], [3.72, 5.5, 14.94], [1.74, 3.51, 15.0], [1.33, 4.91, 14.95], [-0.06, 5.3, 14.94], [-0.46, 6.7, 15.0], [-1.86, 7.11, 14.98], [-2.26, 8.5, 14.94], [-6.03, 8.82, 18.49], [-7.94, 4.73, 18.48], [-3.03, 7.73, 18.48], [-10.98, 5.79, 18.49], [-0.11, 2.76, 18.49], [3.98, 4.66, 18.49], [-9.06, 7.68, 18.49], [1.02, 5.77, 18.49], [-6.03, 2.82, 18.48], [-1.94, 4.73, 18.49], [-3.09, 1.7, 18.49], [-4.93, 5.83, 18.48], [-4.0, 9.76, 19.61], [-6.99, 6.76, 19.6], [1.95, 3.73, 19.61], [-1.04, 0.73, 19.61], [-4.0, 3.77, 19.6], [-1.0, 6.76, 19.61], [-6.58, 7.18, 2.28], [-3.58, 10.18, 2.29], [-0.6, 1.18, 2.29], [2.4, 4.17, 2.29], [-0.58, 7.18, 2.29], [-3.58, 4.18, 2.28], [-3.58, 10.17, 4.7], [-6.57, 7.19, 4.67], [2.4, 4.18, 4.67], [-0.59, 1.18, 4.67], [-3.58, 4.19, 4.67], [-0.59, 7.18, 4.7], [-6.55, 7.18, 7.12], [-3.52, 10.13, 7.22], [-0.57, 1.19, 7.1], [2.41, 4.2, 7.1], [-0.63, 7.25, 7.22], [-3.59, 4.2, 7.12], [-3.58, 8.98, 11.69], [-8.57, 3.99, 11.69], [-5.38, 10.78, 11.66], [-10.36, 5.79, 11.66], [2.41, 5.98, 11.66], [-2.57, 0.99, 11.66], [0.62, 7.78, 11.68], [-4.37, 2.79, 11.68], [-7.17, 3.59, 11.7], [-6.17, 4.59, 11.7], [-8.97, 5.38, 11.68], [-7.97, 6.39, 11.68], [-10.77, 7.18, 11.66], [-9.76, 8.18, 11.66], [-1.18, 0.59, 11.66], [-0.18, 1.6, 11.66], [-2.98, 2.39, 11.67], [-1.98, 3.39, 11.66], [-4.78, 4.19, 11.69], [-3.77, 5.19, 11.69], [-6.57, 5.98, 11.69], [-5.57, 6.99, 11.69], [-8.37, 7.78, 11.67], [-7.37, 8.78, 11.66], [-0.58, 2.99, 11.66], [0.42, 3.99, 11.66], [-2.38, 4.78, 11.66], [-1.38, 5.79, 11.66], [-4.18, 6.58, 11.69], [-3.17, 7.58, 11.69], [-5.98, 8.38, 11.67], [-4.97, 9.38, 11.67], [-7.77, 10.18, 11.66], [-6.77, 11.18, 11.66], [1.81, 3.59, 11.66], [2.82, 4.59, 11.66], [0.02, 5.38, 11.66], [1.02, 6.38, 11.66], [-1.78, 7.18, 11.69], [-0.78, 8.18, 11.69], [-8.62, 6.23, 1.1], [-4.53, 8.13, 1.09], [-5.63, 5.14, 1.08], [-7.54, 9.22, 1.09], [3.33, 6.21, 1.1], [1.44, 2.11, 1.1], [-5.64, 11.11, 1.11], [-1.54, 3.22, 1.09], [-2.63, 6.24, 1.09], [1.46, 8.13, 1.1], [0.34, 5.13, 1.11], [-1.53, 9.23, 1.1], [-5.61, 9.22, 3.45], [-7.54, 5.15, 3.48], [-2.61, 8.15, 3.47], [-10.54, 6.21, 3.47], [0.37, 3.21, 3.46], [4.43, 5.14, 3.46], [-8.62, 8.13, 3.46], [1.44, 6.22, 3.47], [-5.62, 3.22, 3.48], [-1.54, 5.15, 3.45], [-2.63, 2.14, 3.47], [-4.54, 6.22, 3.44], [-8.6, 6.22, 5.83], [-4.53, 8.14, 5.77], [-5.62, 5.14, 5.77], [-7.51, 9.24, 5.79], [3.34, 6.26, 5.8], [1.48, 2.12, 5.8], [-5.62, 11.12, 5.82], [-1.52, 3.25, 5.79], [-2.63, 6.23, 5.77], [-4.55, 2.16, 5.83], [0.35, 5.15, 5.82], [-1.54, 9.23, 5.79], [-5.72, 9.33, 8.04], [-7.98, 5.72, 8.47], [-5.29, 5.47, 8.45], [-10.53, 6.29, 8.06], [0.37, 3.24, 8.09], [4.44, 5.15, 8.09], [-8.62, 8.24, 8.08], [1.52, 6.21, 8.06], [-5.04, 2.78, 8.47], [-1.44, 5.05, 8.04], [-2.53, 2.14, 8.08], [-3.44, 7.33, 8.09], [-1.6, 9.16, 8.54]], "top_of_the_easiest_route_A": [[-6.97, 6.8, 17.23], [-3.97, 9.79, 17.23], [-1.1, 0.68, 17.24], [1.9, 3.67, 17.24], [-0.97, 6.79, 17.23], [-3.96, 3.79, 17.23], [-3.65, 8.9, 14.98], [-4.06, 10.3, 15.0], [-5.46, 10.7, 14.94], [-11.84, 6.1, 14.95], [2.34, 5.91, 14.92], [1.93, 7.3, 14.92], [0.55, 7.71, 14.94], [-5.86, 3.11, 14.93], [-7.25, 3.51, 14.92], [-7.66, 4.9, 14.93], [-9.04, 5.32, 14.94], [-9.45, 6.7, 14.92], [-10.84, 7.1, 14.92], [0.73, 2.5, 14.94], [-1.26, 0.52, 15.0], [-1.66, 1.92, 14.94], [-3.06, 2.31, 14.94], [-3.46, 3.71, 14.98], [-4.86, 4.11, 14.96], [-5.25, 5.51, 14.93], [-6.65, 5.9, 14.96], [-7.05, 7.3, 14.98], [-8.45, 7.71, 14.94], [-8.84, 9.1, 14.94], [-0.66, 2.91, 14.92], [-1.06, 4.31, 14.92], [-2.45, 4.72, 14.94], [-2.86, 6.1, 14.93], [-4.25, 6.51, 14.92], [-4.66, 7.9, 14.93], [-6.04, 8.31, 14.94], [-6.45, 9.7, 14.92], [-7.85, 10.1, 14.92], [3.72, 5.5, 14.94], [1.74, 3.51, 15.0], [1.33, 4.91, 14.95], [-0.06, 5.3, 14.94], [-0.46, 6.7, 15.0], [-1.86, 7.11, 14.98], [-2.26, 8.5, 14.94], [-6.03, 8.82, 18.49], [-7.94, 4.73, 18.48], [-3.03, 7.73, 18.48], [-10.98, 5.79, 18.49], [-0.11, 2.76, 18.49], [3.98, 4.66, 18.49], [-9.06, 7.68, 18.49], [1.02, 5.77, 18.49], [-6.03, 2.82, 18.48], [-1.94, 4.73, 18.49], [-3.09, 1.7, 18.49], [-4.93, 5.83, 18.48], [-4.0, 9.75, 19.62], [-6.99, 6.76, 19.61], [1.95, 3.73, 19.61], [-1.04, 0.73, 19.61], [-4.0, 3.77, 19.61], [-1.0, 6.76, 19.61], [-6.58, 7.17, 2.3], [-3.59, 10.17, 2.31], [-0.6, 1.16, 2.28], [2.4, 4.15, 2.28], [-0.59, 7.17, 2.29], [-3.58, 4.18, 2.28], [-3.57, 10.16, 4.73], [-6.59, 7.15, 4.72], [2.4, 4.16, 4.67], [-0.59, 1.16, 4.67], [-3.59, 4.16, 4.68], [-0.58, 7.17, 4.68], [-6.62, 7.06, 7.25], [-3.48, 10.2, 7.25], [-0.6, 1.18, 7.1], [2.4, 4.19, 7.09], [-0.56, 7.2, 7.14], [-3.6, 4.14, 7.14], [-3.58, 8.98, 11.65], [-8.56, 3.99, 11.65], [-5.38, 10.78, 11.64], [-10.37, 5.79, 11.64], [2.41, 5.98, 11.63], [-2.57, 1.0, 11.64], [0.62, 7.78, 11.63], [-4.37, 2.79, 11.63], [-7.17, 3.59, 11.65], [-6.17, 4.59, 11.66], [-8.97, 5.38, 11.63], [-7.96, 6.39, 11.62], [-10.77, 7.18, 11.64], [-9.76, 8.19, 11.64], [-1.18, 0.59, 11.64], [-0.18, 1.6, 11.64], [-2.98, 2.39, 11.64], [-1.97, 3.39, 11.63], [-4.78, 4.19, 11.65], [-3.77, 5.19, 11.64], [-6.57, 5.98, 11.65], [-5.57, 6.99, 11.64], [-8.37, 7.79, 11.64], [-7.37, 8.79, 11.64], [-0.58, 2.99, 11.64], [0.42, 3.99, 11.64], [-2.38, 4.78, 11.63], [-1.38, 5.79, 11.63], [-4.18, 6.58, 11.65], [-3.17, 7.58, 11.65], [-5.97, 8.38, 11.63], [-4.97, 9.38, 11.63], [-7.77, 10.18, 11.64], [-6.77, 11.18, 11.64], [1.81, 3.59, 11.64], [2.82, 4.59, 11.64], [0.02, 5.38, 11.64], [1.02, 6.39, 11.63], [-1.78, 7.18, 11.64], [-0.78, 8.18, 11.65], [-8.62, 6.22, 1.1], [-4.54, 8.13, 1.1], [-5.63, 5.13, 1.09], [-7.54, 9.2, 1.1], [3.33, 6.2, 1.1], [1.44, 2.1, 1.1], [-5.64, 11.1, 1.11], [-1.54, 3.21, 1.09], [-2.64, 6.23, 1.09], [1.46, 8.12, 1.09], [0.35, 5.12, 1.1], [-1.53, 9.23, 1.1], [-5.6, 9.18, 3.5], [-7.56, 5.15, 3.48], [-2.64, 8.12, 3.44], [-10.53, 6.2, 3.48], [0.37, 3.19, 3.46], [4.44, 5.12, 3.46], [-8.62, 8.11, 3.48], [1.45, 6.2, 3.46], [-5.62, 3.21, 3.45], [-1.55, 5.14, 3.46], [-2.63, 2.13, 3.46], [-4.54, 6.22, 3.45], [-8.61, 6.2, 5.93], [-4.53, 8.11, 5.85], [-7.5, 9.21, 5.79], [3.34, 6.23, 5.8], [1.46, 2.11, 5.81], [-5.62, 11.08, 5.8], [-1.53, 3.24, 5.78], [-2.63, 6.21, 5.82], [-4.55, 2.13, 5.85], [0.34, 5.12, 5.78], [-1.54, 9.19, 5.73], [-5.6, 9.18, 8.11], [-8.33, 5.92, 8.93], [-4.46, 6.23, 8.07], [-10.69, 6.23, 8.08], [0.26, 3.32, 8.04], [4.54, 5.03, 8.03], [-8.66, 8.26, 8.06], [1.48, 6.14, 8.06], [-5.01, 2.61, 8.59], [-1.57, 5.16, 8.11], [-2.56, 2.09, 8.06], [-2.68, 8.03, 8.06], [-5.61, 5.12, 5.74], [-6.74, 4.31, 7.96]]}, "notes_on_the_results": {"doubts": ["For the Al interstitial, at the interface: in RPBE+D4, the program warns that its dispersion energy in the cell without the defect may not compare with other structures'.", "For the Al interstitial, at the interface: in RPBE+D4, the program warns that its dispersion energy at its lowest form may not compare with other structures'.", "For the Al interstitial, at the interface: in RPBE+D4, the program warns that its dispersion energy at its highest point along [010] may not compare with other structures'.", "For the Al interstitial, at the interface: in RPBE+D4, the program warns that its dispersion energy at its highest point along [-100] may not compare with other structures'.", "For the Al interstitial, in the perfect crystal: its lowest form has an atom on another element's site, and might come apart."]}, "run_times": ["r²SCAN+rVV10 stresses of the perfect crystal, for its lattice, in the DFT code (6 atoms): 122 s on 16 vCPUs (AMD EPYC).", "search for forms and paths on the learned potential PET-MAD, 2 runs (171 atoms): 93 to 9,602 s each on 16 vCPUs (AMD EPYC, AMD EPYC 9755).", "r²SCAN+rVV10 relaxations of forms, paths and saddles in the DFT code, 36 runs (97 to 171 atoms): 196 to 4,384 s each on 8 vCPUs (AMD EPYC, AMD EPYC 9755, Intel Xeon).", "search for forms and paths on the learned potential PET-MAD, 18 runs (97 to 171 atoms): 2 to 1,196 s each on 8 vCPUs (AMD EPYC, AMD EPYC 9755).", "r²SCAN+rVV10 relaxations of forms, paths and saddles in the DFT code, 5 runs (171 atoms): 23 to 49 s each on one H100.", "force constants on the learned potential PET-MAD, from which DFT's optimiser starts, 2 runs (171 atoms): 59 to 81 s each on 8 vCPUs (AMD EPYC 9755).", "r²SCAN+rVV10 single point, with a search for lower electronic states, in the DFT code, 8 runs (171 atoms): 519 to 1,354 s each on 16 vCPUs (AMD EPYC, Intel Xeon).", "rev-vdW-DF2 stresses of the perfect crystal, for its lattice, in the DFT code (6 atoms): 88 s on 16 vCPUs (AMD EPYC).", "rev-vdW-DF2 single point, with a search for lower electronic states, in the DFT code, 2 runs (171 atoms): 201 to 669 s each on 16 vCPUs (AMD EPYC, Intel Xeon).", "rev-vdW-DF2 single point, with a search for lower electronic states, in the DFT code (171 atoms): 23 s on one H100.", "RPBE+D4 stresses of the perfect crystal, for its lattice, in the DFT code (6 atoms): 64 s on 16 vCPUs (AMD EPYC).", "RPBE+D4 single point, with a search for lower electronic states, in the DFT code, 2 runs (171 atoms): 241 to 309 s each on 16 vCPUs (Intel Xeon).", "RPBE+D4 single point, with a search for lower electronic states, in the DFT code (171 atoms): 26 s on one H100.", "r²SCAN+rVV10 single point, with a search for lower electronic states, in the DFT code (170 atoms): 33 s on one H200.", "rev-vdW-DF2 single point, with a search for lower electronic states, in the DFT code (170 atoms): 34 s on one H200.", "RPBE+D4 single point, with a search for lower electronic states, in the DFT code (170 atoms): 17 s on one H200.", "r²SCAN+rVV10 single point, with a search for lower electronic states, in the DFT code, 6 runs (96 to 97 atoms): 373 to 687 s each on 8 vCPUs (AMD EPYC, Intel Xeon).", "rev-vdW-DF2 single point, with a search for lower electronic states, in the DFT code, 3 runs (96 to 97 atoms): 207 to 227 s each on 8 vCPUs (AMD EPYC).", "RPBE+D4 single point, with a search for lower electronic states, in the DFT code, 3 runs (96 to 97 atoms): 198 to 434 s each on 8 vCPUs (AMD EPYC, Intel Xeon)."]}